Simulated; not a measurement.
{"material": "Fm-3m NiO(100) on Fm-3m CaS(100)", "family": "junctions of semiconductors and insulators", "design": {"substrate": "CaS", "film": "NiO", "fit": 1}, "method": "One abrupt interface between two stoichiometric slabs in vacuum, at 0 K, with the film strained to the substrate. Indices are on the axes of each space group's standard setting. Each crystal was relaxed beforehand in r²SCAN+rVV10 in VASP. The learned potential PET-MAD ranked its faces and endings, and with D3 chose the arrangement, and but for magnetic metals and some other magnets set the film's thinning and inner displacements and each slab's far face, which DFT holds as they are. r²SCAN+rVV10 in our DFT code (PAW, 480 eV, dipole correction) relaxed up to 6 Å on each side of the interface, and the same atoms of each slab alone, for up to three pairs of endings. The values are those of the pair with the highest work of separation less the cost of its two cuts, which is the potential's less what the bare slabs gain in DFT. Band edges are those of the unstrained bulk crystals in HSE06, plus any spin–orbit shift from r²SCAN in VASP, lined up by the atoms' potentials in each slab's middle, and followed to the interface along any field there.", "check_against_measurements": {"summary": "The valence offsets were compared with published measurements on 103 pairs, whatever face was measured, and the conduction offsets on 40, many of them derived from measured gaps. They were 0.91 and 0.93 eV off (root mean square). Half of the valence offsets were within 0.38 eV, but 19 missed by over 1 eV, and the worst by 3.9 eV. Sorted afterwards, those with a face that is said to be made neutral by a partly filled plane, or with a warning of a field, did no better than predicting no change, and those with a gap of over 6 eV were about 1.2 eV off. The work and the dipole are unchecked. About a fifth of the library was added after this comparison: most of its magnets, ordered alloys and semimetals, every crystal of over 24 atoms, and those with Pr, Nd or a noble gas.", "properties": {"valence offset": {"bar": "missed, with a mean error in a change of 0.92 eV, against a bar of 0.35 and 1.76 for predicting no change", "least_change_taken_as_resolved": "0.95 eV"}, "conduction offset": {"bar": "missed, with a mean error in a change of 0.70 eV, against a bar of 0.35 and 1.42 for predicting no change", "least_change_taken_as_resolved": "0.95 eV"}}}, "known_limit": "Our DFT code often warns that a k-mesh, which is shifted off Γ, lacks the crystal's symmetry. For 107 bulk crystals with that warning, the HSE06 gaps were within 0.1 eV of VASP's. Its effect on the slabs is untested.", "warnings": ["HSE06 can miss a magnet's gap by over 1 eV. It makes those of iron(III)'s and chromium(III)'s oxides too wide, and those of manganese(II)'s compounds too narrow.", "Nothing tests how far the two crystals would react in time, or whether this interface could be grown. Other faces, endings or oxygen contents can give very different values."], "substrate": {"formula": "CaS", "space_group": "Fm-3m", "lattice_lengths_A": [5.684, 5.684, 5.684], "face": "(100)", "cells_in_the_ending": 1, "outer_planes_before_relaxing": "CaS, CaS at 2.8 Å", "on_the_relaxed_bare_face": "each element's outermost atom lies at a depth of 0.0 Å for S and 0.1 Å for Ca", "hse06_gap_eV": 3.4, "r2scan_rvv10_gap_without_spin_orbit_coupling_eV": 2.75, "spin_orbit_coupling_included": false, "bare_ionisation_energy_eV": 5.45, "bare_electron_affinity_eV": 2.06}, "film": {"formula": "NiO", "space_group": "Fm-3m", "lattice_lengths_A": [4.149, 4.149, 4.149], "face": "(100)", "cells_in_the_ending": 1, "outer_planes_before_relaxing": "Ni₂O₂, Ni₂O₂ at 2.1 Å", "on_the_relaxed_bare_face": "each element's outermost atom lies at a depth of 0.0 Å for O and 0.0 Å for Ni", "space_group_note": "The group is that without the spins. The cell was relaxed in a magnetic order of lower symmetry.", "note": "The lattice lengths are the unstrained crystal's, and the bare levels the strained film's.", "hse06_gap_eV": 4.63, "r2scan_rvv10_gap_without_spin_orbit_coupling_eV": 2.4, "spin_orbit_coupling_included": false, "bare_ionisation_energy_eV": 6.0, "bare_electron_affinity_eV": 1.37}, "fit": "2 cells of NiO(100) on 2 of CaS(100), with [011] along [001], in 32.3 Å² and 100 atoms; the film is strained by −3.0% and −3.2% in the plane and +1.9% along its normal", "values": {"valence_offset_eV": 0.34, "conduction_offset_eV": 1.57, "work_of_separation_J_per_m2": 0.69, "shortest_distance_across_A": 2.69, "interface_dipole_eV": 0.89, "alignment": "staggered (type II), with the lower conduction edge in CaS and the higher valence edge in NiO"}, "standard_errors": {}, "definitions": {"valence_offset_eV": "The film's valence edge less the substrate's.", "conduction_offset_eV": "The film's conduction edge less the substrate's.", "work_of_separation_J_per_m2": "The energy to part the interface into two relaxed slabs, with the film still strained.", "shortest_distance_across_A": "The shortest distance between an atom of the substrate and one of the film.", "interface_dipole_eV": "How far joining raises the film's levels against the substrate's, from where a common vacuum level puts them."}, "search": ["the learned potential PET-MAD, with D3's dispersion, relaxed 32 placings, and has a work of separation of 0.61 J/m² for this one", "CaS ends, before relaxing and in one cell of its face, in CaS, CaS at 2.8 Å", "NiO ends, before relaxing and in one cell of its face, in Ni₂O₂, Ni₂O₂ at 2.1 Å", "the potential has no spin, and was given Mg in place of Ni"], "other_endings": [], "bonding": "shortest distance across 2.69 Å (Ni–S, the film's atom first); contacts within 1.17 times their covalent radii and 0.7 Å of both atoms' shortest: Ni–Ca 6.2 per nm² at 3.09 Å", "magnetism": ["bulk NiO is antiferromagnetic, with 1.6 µB on Ni, which came lowest from 3 collinear starts in VASP's r²SCAN before it was relaxed, by 170 meV for each magnetic atom; longer and non-collinear orders weren't tried, and the real crystal's may differ", "in our DFT code's spheres, which differ from VASP's, its magnetic atoms nearest the interface have 1.5 to 1.6 µB on Ni, against 1.5 µB on Ni at the bare face; inside the slab they have 1.5 µB on Ni", "NiO's cells are counted as magnetic ones, and its slab's moments needn't cancel", "with spins started as in the bulk, the joined cell has 0.0 µB, and its parts 0.0"], "moments_of_the_structures_atoms_bohr_magnetons": [-0.0, -0.0, 0.0, 0.0, -0.0, -0.0, -0.0, -0.0, -0.0, -0.0, -0.0, -0.0, -0.0, -0.04, 0.0, -0.0, -0.0, -0.0, 0.0, 0.0, 0.0, 0.0, 0.0, 0.0, 0.0, 0.0, 0.0, 0.04, 1.53, 0.06, -1.53, -0.06, 1.55, -0.03, -1.55, 0.03, 1.54, -0.0, -1.54, 0.0, 1.54, -0.0, -1.54, 0.0, 1.54, -0.0, -1.54, 0.0, 1.54, 0.0, -1.54, 0.0, 1.53, -0.0, -1.54, 0.0, 1.54, -0.0, -1.54, -0.06, 1.56, -0.05, -1.46, 0.05, 1.53, 0.06, -1.53, -0.06, 1.55, -0.03, -1.55, 0.03, 1.54, -0.0, -1.54, 0.0, 1.54, -0.0, -1.54, 0.0, 1.54, -0.0, -1.54, 0.0, 1.54, -0.0, -1.54, -0.0, 1.54, -0.0, -1.53, 0.0, 1.54, 0.06, -1.54, 0.0, 1.46, -0.05, -1.56, 0.05], "structure": {"cell_A": [[4.019, 4.019, 0.0], [-4.019, 4.019, 0.0], [0.0, 0.0, 50.4]], "symbols": "Ca S Ca S Ca S Ca S Ca S Ca S Ca S Ca S Ca S Ca S Ca S Ca S Ca S Ca S Ni O Ni O Ni O Ni O Ni O Ni O Ni O Ni O Ni O Ni O Ni O Ni O Ni O Ni O Ni O Ni O Ni O Ni O Ni O Ni O Ni O Ni O Ni O Ni O Ni O Ni O Ni O Ni O Ni O Ni O Ni O Ni O Ni O Ni O Ni O Ni O", "substrate_atoms": 28, "positions_from_the_learned_potential_A": [[-4.02, 4.02, 6.65], [-2.01, 6.03, 6.57], [-2.01, 6.03, 9.41], [0.0, 8.04, 9.45], [0.0, 0.0, 12.27], [2.01, 2.01, 12.27], [2.01, 2.01, 15.11], [0.0, 0.0, 15.11], [0.0, 0.0, 17.95], [-2.01, 6.03, 17.95], [-2.01, 6.03, 20.78], [4.02, 4.02, 20.8], [4.01, 4.02, 23.53], [2.01, 2.01, 23.66], [0.0, 4.02, 6.65], [-2.01, 2.01, 6.57], [-2.01, 2.01, 9.41], [0.0, 4.02, 9.45], [-0.0, 4.02, 12.27], [-2.01, 2.01, 12.27], [2.01, 6.03, 15.11], [-0.0, 4.02, 15.11], [-0.0, 4.02, 17.95], [-2.01, 2.01, 17.95], [2.01, 6.03, 20.78], [-0.0, 4.02, 20.8], [-0.01, 4.02, 23.53], [-2.01, 2.01, 23.66], [-1.96, 2.03, 43.82], [2.06, 4.04, 43.83], [-3.97, 4.04, 43.82], [0.05, 6.05, 43.83], [2.06, 4.04, 41.68], [-3.97, 4.04, 41.66], [0.05, 6.05, 41.68], [-1.96, 2.03, 41.66], [-3.97, 4.04, 39.54], [0.05, 6.05, 39.52], [-1.96, 2.03, 39.54], [2.06, 4.04, 39.52], [0.05, 6.05, 37.39], [-1.96, 2.03, 37.39], [2.06, 4.04, 37.39], [-3.97, 4.04, 37.39], [-1.96, 2.03, 35.28], [2.06, 4.04, 35.28], [-3.97, 4.04, 35.28], [0.05, 6.05, 35.28], [2.07, 4.03, 33.17], [-3.96, 4.03, 33.17], [0.06, 6.04, 33.17], [-1.95, 2.02, 33.17], [-3.96, 4.03, 31.02], [0.05, 6.04, 31.04], [-1.96, 2.02, 31.01], [2.06, 4.03, 31.04], [0.05, 6.04, 28.86], [-1.96, 2.02, 28.92], [2.06, 4.03, 28.86], [-3.97, 4.03, 28.9], [-1.96, 2.02, 26.45], [2.06, 4.03, 26.69], [-3.97, 4.03, 26.86], [0.05, 6.04, 26.7], [0.05, 4.04, 43.82], [0.05, 2.03, 43.83], [-1.96, 6.05, 43.82], [-1.96, 4.04, 43.83], [0.05, 2.03, 41.68], [-1.96, 6.05, 41.66], [-1.96, 4.04, 41.68], [0.05, 4.04, 41.66], [-1.96, 6.05, 39.54], [-1.96, 4.04, 39.52], [0.05, 4.04, 39.54], [0.05, 2.03, 39.52], [-1.96, 4.04, 37.39], [0.05, 4.04, 37.39], [0.05, 2.03, 37.39], [-1.96, 6.05, 37.39], [0.05, 4.04, 35.28], [0.05, 2.03, 35.28], [-1.96, 6.05, 35.28], [-1.96, 4.04, 35.28], [0.06, 2.02, 33.17], [-1.95, 6.04, 33.17], [-1.95, 4.03, 33.17], [0.06, 4.03, 33.17], [-1.96, 6.04, 31.01], [-1.95, 4.03, 31.04], [0.06, 4.03, 31.02], [0.05, 2.02, 31.04], [-1.96, 4.03, 28.86], [0.05, 4.03, 28.9], [0.05, 2.02, 28.86], [-1.96, 6.04, 28.92], [0.05, 4.03, 26.86], [0.05, 2.02, 26.69], [-1.96, 6.04, 26.45], [-1.96, 4.03, 26.69]], "relaxed_positions_A": [[-4.02, 4.02, 6.65], [-2.01, 6.03, 6.57], [-2.01, 6.03, 9.41], [0.0, 8.04, 9.45], [0.0, 0.0, 12.27], [2.01, 2.01, 12.27], [2.01, 2.01, 15.11], [0.0, 0.0, 15.11], [0.0, 0.0, 17.95], [-2.01, 6.03, 17.95], [-2.01, 6.03, 20.86], [4.02, 4.02, 20.85], [4.02, 4.02, 23.71], [2.01, 2.01, 23.75], [0.0, 4.02, 6.65], [-2.01, 2.01, 6.57], [-2.01, 2.01, 9.41], [0.0, 4.02, 9.45], [0.0, 4.02, 12.27], [-2.01, 2.01, 12.27], [2.01, 6.03, 15.11], [0.0, 4.02, 15.11], [0.0, 4.02, 17.95], [-2.01, 2.01, 17.95], [2.01, 6.03, 20.86], [0.0, 4.02, 20.85], [-0.0, 4.02, 23.71], [-2.01, 2.01, 23.75], [-1.98, 2.04, 43.67], [2.04, 4.05, 43.68], [-3.99, 4.05, 43.67], [0.03, 6.06, 43.68], [2.04, 4.05, 41.53], [-3.99, 4.05, 41.51], [0.03, 6.06, 41.53], [-1.98, 2.04, 41.51], [-3.99, 4.05, 39.39], [0.03, 6.06, 39.37], [-1.98, 2.04, 39.39], [2.04, 4.05, 39.37], [0.03, 6.06, 37.24], [-1.98, 2.04, 37.24], [2.04, 4.05, 37.24], [-3.99, 4.05, 37.24], [-1.97, 2.04, 35.13], [2.05, 4.05, 35.13], [-3.98, 4.05, 35.13], [0.04, 6.06, 35.13], [2.05, 4.05, 33.01], [-3.98, 4.05, 33.01], [0.04, 6.06, 33.01], [-1.97, 2.04, 33.01], [-3.97, 4.04, 30.91], [0.05, 6.05, 30.9], [-1.96, 2.03, 30.88], [2.06, 4.04, 30.9], [0.05, 6.04, 28.76], [-1.96, 2.02, 28.77], [2.06, 4.03, 28.76], [-3.97, 4.04, 28.81], [-1.95, 2.02, 26.45], [2.07, 4.03, 26.66], [-3.95, 4.02, 26.8], [0.06, 6.04, 26.66], [0.03, 4.05, 43.67], [0.03, 2.04, 43.68], [-1.98, 6.06, 43.67], [-1.98, 4.05, 43.68], [0.03, 2.04, 41.53], [-1.98, 6.06, 41.51], [-1.98, 4.05, 41.53], [0.03, 4.05, 41.51], [-1.98, 6.06, 39.39], [-1.98, 4.05, 39.37], [0.03, 4.05, 39.39], [0.03, 2.04, 39.37], [-1.98, 4.05, 37.24], [0.03, 4.05, 37.24], [0.03, 2.04, 37.24], [-1.98, 6.06, 37.24], [0.04, 4.05, 35.13], [0.04, 2.04, 35.13], [-1.97, 6.06, 35.13], [-1.97, 4.05, 35.13], [0.04, 2.04, 33.01], [-1.97, 6.06, 33.01], [-1.97, 4.05, 33.01], [0.04, 4.05, 33.01], [-1.96, 6.05, 30.88], [-1.96, 4.04, 30.9], [0.05, 4.04, 30.91], [0.05, 2.03, 30.9], [-1.96, 4.03, 28.76], [0.05, 4.04, 28.81], [0.05, 2.02, 28.76], [-1.96, 6.04, 28.77], [0.07, 4.02, 26.8], [0.06, 2.02, 26.66], [-1.95, 6.04, 26.45], [-1.95, 4.03, 26.66]], "largest_force_eV_per_A": 0.067}, "run_times": ["structure search with the learned potential PET-MAD and D3 (100 atoms): 160 s on 16 vCPUs (AMD EPYC).", "r²SCAN+rVV10 potentials and edges of a bulk crystal in our DFT code, 2 runs (2 to 4 atoms): 4 to 7 s each on 16 vCPUs (AMD EPYC).", "HSE06 band edges of a bulk crystal in our DFT code, 2 runs (2 to 4 atoms): 9 to 10 s each on 16 vCPUs (AMD EPYC, Intel Xeon).", "r²SCAN+rVV10 relaxation of a slab in our DFT code, 3 runs (28 to 100 atoms): 27 to 1,025 s each on 16 vCPUs (AMD EPYC, Intel Xeon).", "r²SCAN+rVV10 single point of a slab in our DFT code, 3 runs (28 to 100 atoms): 9 to 186 s each on 16 vCPUs (AMD EPYC)."]}